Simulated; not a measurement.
{"formula": "Y5Sb4Te", "space_group": "I4/m", "property": "orbital make-up of the electronic states", "method": {"name": "r²SCAN+rVV10, with Löwdin's projections of the states", "program": "our DFT code", "known_error": "In our tests on 61 crystals, our DFT code and VASP agreed within 0.05 eV on a centre and 1 point on a share nine times in ten, but another choice of orbitals often changes a share by 10 to 60% of itself, and typically moves a centre by 0.1 eV, or by 0.3 for an early metal's d and 0.7 for a metal's p."}, "notes": ["Our DFT code projects the states on free atoms' orbitals, made orthogonal by Löwdin's method, and our own script averages over energy, so counts and shares are approximate.", "A shell's centre is the mean energy of the middle 80% of its filled states, over all its element's atoms, and its marks are the means around their 10% and 90% points. Its count includes its share of the bonds, so a formally empty shell has one too.", "Energies are from the Fermi level, and states are counted down to −17 eV. A shell may have gaps between its marks, so its centre is a mean and needn't be a level. Weight in a distant band can pull a mark far out, and the centre too.", "Densities of states are of both spins, and are converged to about 5%, except beside narrow peaks and in dips. Those at the Fermi level are averaged over about 0.1 eV, so beside a steep edge they take in its tail.", "The rest of the states lies in shells that aren't named, such as most elements' outer s, or in no orbital, as between the atoms. Most metals' empty p shells aren't projected on, so their neighbours' counts and shares take in part of that weight.", "The d shell of Y is wide enough to take in part of the neighbours' states, so its weight in the filled states and at the Fermi level can be too high.", "These states are calculated without spin–orbit coupling, which would split Sb 5p and Te 5p."], "values": {"filled_shells": {"Y 4d": {"electrons_per_atom": 2.0, "centre_eV": null, "lower_mark_eV": null, "upper_mark_eV": -1.1}, "Sb 5s": {"electrons_per_atom": 1.5, "centre_eV": -9.67, "lower_mark_eV": -10.2, "upper_mark_eV": -8.9}, "Sb 5p": {"electrons_per_atom": 3.9, "centre_eV": -2.78, "lower_mark_eV": -4.2, "upper_mark_eV": -1.7}, "Te 5s": {"electrons_per_atom": 1.6, "centre_eV": -12.52, "lower_mark_eV": -12.6, "upper_mark_eV": -12.1}, "Te 5p": {"electrons_per_atom": 4.6, "centre_eV": -4.19, "lower_mark_eV": -4.9, "upper_mark_eV": -2.7}}, "states_at_the_fermi_level_per_eV_per_atom": 0.21, "mean_states_per_eV_per_atom_in_ranges_from_the_fermi_level": {"−1.5 to 0 eV": 0.14, "−0.3 to 0 eV": 0.18, "0 to 0.3 eV": 0.26, "0 to 1.5 eV": 0.51}, "shares_at_the_fermi_level_percent": {"Y 4d": 80, "Sb 5p": 12, "Te 5p": 2, "the rest": 5}, "states_at_the_fermi_level_per_eV_per_atom_of_its_element": {"Y 4d": 0.34, "Sb 5s": 0.002, "Sb 5p": 0.066, "Te 5s": 0.002, "Te 5p": 0.043}}, "structure": {"cell": {"a": 9.766, "c": 6.171}, "sites": [["Y", "2a", 0, 0, 0], ["Y", "8h", 0.194, 0.3985, 0], ["Sb", "8h", 0.1018, 0.7017, 0], ["Te", "2b", 0, 0, 0.5]], "relaxed_in": "r²SCAN+rVV10", "starting_structure": "a guess, made by putting other elements into another crystal's structure, and relaxing or resizing it with learned potentials"}, "ground_state": {"method": "r²SCAN+rVV10", "program": "our DFT code", "energy_above_hull_meV_per_atom": 0, "magnetic_order": "none"}, "notes_on_the_results": {"notes": ["Part of Y 4d lies far down, among the s bands, which pull its lower mark down to −8.1 eV, and can pull its centre too, which comes out at −3.13 eV, so neither is given as a value.", "Within 1.5 eV of the Fermi level the density of states, per eV and atom and averaged over about 0.1 eV, is highest (0.93) at the upper end of that range. Within 1.5 eV of the Fermi level it is lowest (0.079) at −0.90 eV."]}, "run_times": {"this_property": ["Our DFT code, r²SCAN+rVV10 single point with density of states (10 atoms, 7×7×7 k-mesh, 13×13×13 k-mesh for the density of states): 47 s on 16 vCPUs (AMD EPYC)."]}}